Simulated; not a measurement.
{"property": "binding of a point defect to a dislocation", "host": "Rh", "host_structure": "fcc", "dislocation": "1/2⟨110⟩ edge dislocation", "burgers_vector": "1/2⟨110⟩, 2.67 Å long", "line": "⟨112⟩", "glide_plane": "{111}", "defect": "Mn in place of Rh", "series": ["Substitutes for Rh, and its vacancy, at the 1/2⟨110⟩ edge dislocation in Rh, by defect", "Mn in place of Rh at the dislocations of Rh, by dislocation", "Substitutional Mn at the 1/2⟨110⟩ edge dislocation in fcc elements, by host"], "definition": "The defect's energy in the perfect crystal less that at its best place found at the core, each over the same cell without it, so that a positive value means attraction. The defect is defined by the atoms added and removed, and may take any shape.", "cell": "A periodic cell of 744 atoms, 9.3 Å long along the line, has two straight dislocations of opposite sign. Each lies 24 Å from the nearest other, and the cell was strained to cancel its mean normal stresses across the line, which leaves shear stresses of up to 1.4 GPa. Like dislocations repeat every 42 Å on a glide plane, which makes a split or spread core narrower than a lone one. One dislocation takes the defect.", "method": "Plane-wave PAW DFT in our DFT code, at 0 K, with no vibrations or spin–orbit coupling. Every run has a cutoff of 330 eV (the middle of its fade, and below the program's default for many elements), with our DFT code's larger frozen core for Rh, and Gaussian smearing of 0.25 eV. PBEsol relaxed the structures, at its own lattice. The values in r²SCAN and RPBE are single points on those, scaled to each one's own volume. Each supercell's energy follows our DFT code's search for lower electronic states, magnetic ones included. The reference is a perfect supercell of 288 atoms with the same length along the line. Forces are under 0.02 eV/Å, with the atoms over 11 Å across the line from the defect held, on a 1×1×2 k-mesh that is shifted by a quarter step. Half-shifted meshes of 1×2×6 and 3×3×7 in the two cells, run from the same moments with no new search, change PBEsol's binding by -0.02 eV, which is added to each method's value. They also decide between places within 0.08 eV.", "search": "At the core the learned potential PET-OMat made 47 relaxations, from unlike sites and from random leaps. DFT relaxed 6 structures: the lowest of those and some sites picked for their strain or bonding. The perfect crystal was searched likewise, with 1 in DFT.", "known_errors": "This kind of calculation narrowly missed its check against measurements. r²SCAN gave 9 of 13 bindings within a factor of 1.5 (median error 18%), while H in Al, N in Fe, O in Ta and Ag in Al were 36 to 70% too weak. Differences between like cases had 13 of 16 signs right, but a median error of 53%, where 50% was allowed. That covers only the hosts Al, Fe, Ni, Cu, Ag, Ta and W. In a test with embedded-atom potentials, this cell bound a vacancy 16% more strongly in Al and 26% more strongly in Cu than a cell over twice as wide. In 5 DFT repeats, a line at least half as long again changed the binding by 0.015 eV (3%) on average. In 11 random cases, a search twice as wide and from another seed changed none by over 0.03 eV (3%). On nine bindings in Al, Cu, Mo and W, eight of them in smaller cells, r²SCAN in VASP differed by 0.012 eV (2%) on average, and by at most 0.035 eV (9%). On 27 in Al, Nb and Ta it differed by 0.029 eV (4%) on average, and most for Fe, whose moments differed too: by 0.12 eV (14%) in Ta, and by 0.23 eV in Nb, where our DFT code found no binding. In 58 tests of r²SCAN, PBEsol and RPBE on small cells, these settings gave forces within 0.5% of those at 600 eV with the default cores.", "binding_energy_eV": {"PBEsol": 0.22, "r²SCAN": 0.14, "RPBE": 0.15}, "agreement": "All find attraction. They span 0.08 eV, or 47% of their mean size.", "by_place": {"about": "PBEsol's binding at each unlike place that it relaxed, on the relaxations' mesh, plus the finer meshes' change of the best place's binding. So the other rows can be 0.1 eV off.", "columns": ["x from the core's middle (Å)", "y", "the clean site's volume (% over the crystal's)", "nearest atoms", "binding (eV)"], "rows": [[2.7, -0.9, -2.1, "11 Rh at 2.49–2.72 Å", 0.22], [4.0, -0.9, -2.3, "11 Rh at 2.49–2.70 Å", 0.2], [-4.9, -0.9, -2.3, "11 Rh at 2.49–2.69 Å", 0.18], [-3.7, -3.1, -3.2, "12 Rh at 2.54–2.68 Å", 0.15], [-4.2, 1.3, 7.6, "13 Rh at 2.56–3.14 Å", 0.05], [18.4, -0.3, 0.0, "12 Rh at 2.64–2.67 Å", 0.0, "between the dislocations"]]}, "structures_in_PBEsol": {"about": "Of the main states. Atoms are given in Å from the guest, with z along the line, and at the core y normal to {111}. The crystal's nearest neighbours are 2.67 Å apart. A Löwdin charge depends on its basis, and suits only a comparison of the two places.", "clean_core": {"atoms_unlike_the_crystal's_by_common_neighbour_analysis_in_4.63_ang_of_line": {"hcp": 10, "other": 8}}, "at_the_core": {"ang_from_the_core's_middle": 2.9, "side": "the extra half-plane's (compressed)", "clean_site's_Voronoi_volume_percent_over_the_crystal's": -2.1, "nearest_atoms": "11 Rh at 2.49–2.72 Å", "ang_off_its_site": 0.01, "host_atoms_that_moved_over_0.3_bonds": 0, "Lowdin_charge_e": 0.48, "moment_added_to_the_cell_muB": 2.0, "guest's_Hirshfeld_moment_muB": 2.58, "atoms": ["Mn 0.00 0.00 0.00", "Rh 2.49 0.03 0.10", "Rh -2.50 0.03 -0.05", "Rh 0.35 2.18 1.23", "Rh 1.25 -0.02 -2.23", "Rh -1.25 0.03 2.25", "Rh -1.25 -2.18 -0.70", "Rh 1.30 -2.19 -0.67", "Rh -1.26 0.01 -2.34", "Rh -1.10 2.21 -1.02", "Rh 1.27 -0.03 2.37", "Rh 0.02 -2.19 1.62", "Rh 1.82 2.26 -1.15", "Rh -2.53 2.23 1.30", "Rh -2.54 -2.20 1.61", "Rh 0.02 -2.21 -3.01", "Rh 2.60 -2.16 1.66"]}, "in_the_perfect_crystal": {"nearest_atoms": "12 Rh at 2.65 Å", "ang_off_its_site": 0.0, "host_atoms_that_moved_over_0.3_bonds": 0, "Lowdin_charge_e": 0.5, "moment_added_to_the_cell_muB": 2.0, "guest's_Hirshfeld_moment_muB": 2.7, "atoms": ["Mn 0.00 0.00 0.00", "Rh 2.65 0.00 0.00", "Rh -2.65 0.00 0.00", "Rh 0.00 -2.17 1.53", "Rh 1.33 0.00 2.30", "Rh 0.00 2.17 -1.53", "Rh 1.33 0.00 -2.30", "Rh -1.33 0.00 2.30", "Rh -1.33 0.00 -2.30", "Rh 1.33 2.17 0.77", "Rh -1.33 -2.17 -0.77", "Rh -1.33 2.17 0.77", "Rh 1.33 -2.17 -0.77", "Rh -2.67 -2.18 1.54", "Rh 2.67 2.18 -1.54", "Rh 2.67 -2.18 1.54", "Rh -2.67 2.18 -1.54", "Rh 0.00 2.18 3.09", "Rh 0.00 -2.18 -3.09"]}}, "run_times": ["PBEsol relaxation of the host alone in the dipole's cell, with a search for lower electronic states, in our DFT code (744 atoms): 226 s on one H200.", "a search of a defect's sites and shapes, with the learned potential PET-OMat, 2 runs (288 to 744 atoms): 55 to 93 s each on 16 vCPUs (AMD EPYC).", "PBEsol relaxation of the defect in the dipole's cell, with a search for lower electronic states, in our DFT code, 6 runs (744 atoms): 182 to 281 s each on one H100.", "PBEsol single point of the host alone in the dipole's cell, on a finer mesh, in our DFT code (744 atoms): 50 s on one H100.", "PBEsol single point of the defect in the dipole's cell, on a finer mesh, in our DFT code, 3 runs (744 atoms): 138 to 139 s each on one H100.", "r²SCAN single point of the defect in the dipole's cell, with a search for lower electronic states, in our DFT code (744 atoms): 212 s on one H200.", "r²SCAN single point of the host alone in the dipole's cell, with a search for lower electronic states, in our DFT code (744 atoms): 344 s on one H200.", "RPBE single point of the defect in the dipole's cell, with a search for lower electronic states, in our DFT code (744 atoms): 143 s on one H200.", "RPBE single point of the host alone in the dipole's cell, with a search for lower electronic states, in our DFT code (744 atoms): 210 s on one H200.", "PBEsol relaxation of the host alone in the perfect supercell, with a search for lower electronic states, in our DFT code (288 atoms): 783 s on 16 vCPUs (AMD EPYC).", "PBEsol relaxation of the defect in the perfect supercell, with a search for lower electronic states, in our DFT code (288 atoms): 1,068 s on 16 vCPUs (AMD EPYC).", "PBEsol single point of the host alone in the perfect supercell, on a finer mesh, in our DFT code (288 atoms): 35 s on one H200.", "PBEsol single point of the defect in the perfect supercell, on a finer mesh, in our DFT code (288 atoms): 59 s on one H200.", "r²SCAN single point of the defect in the perfect supercell, with a search for lower electronic states, in our DFT code (288 atoms): 991 s on 16 vCPUs (AMD EPYC).", "r²SCAN single point of the host alone in the perfect supercell, with a search for lower electronic states, in our DFT code (288 atoms): 1,391 s on 16 vCPUs (AMD EPYC).", "RPBE single point of the defect in the perfect supercell, with a search for lower electronic states, in our DFT code (288 atoms): 841 s on 16 vCPUs (AMD EPYC).", "RPBE single point of the host alone in the perfect supercell, with a search for lower electronic states, in our DFT code (288 atoms): 789 s on 16 vCPUs (AMD EPYC)."]}